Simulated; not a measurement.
{"formula": "HfPdAl", "space_group": "P-62c", "property": "Bader charges", "method": {"name": "r²SCAN, with Bader's analysis of the density", "program": "our DFT code", "known_error": "In our tests on over 100 crystals, our DFT code's and VASP's mean charges of an element differed by 0.01 e in the median, and by about 0.3 e at most, in perchlorates, where our DFT code's match a calculation with all the electrons."}, "notes": ["Sites are numbered by element in the order of the structure's list, and are given only where an element's atoms differ by 0.05 e or more.", "A Bader charge is not an oxidation state: in a salt it's usually smaller, and in an alloy it also counts how the atoms share the space.", "Our own script averages the atoms' charges, and gives any maximum of the density on a bond between two like atoms of a non-metal or metalloid to those atoms.", "Electrons between the atoms, as in an electride, count as an atom's unless the density has a maximum there.", "The values leave out spin–orbit coupling."], "values": {"mean_charges_e": {"Hf": 1.63, "Pd": -2.69, "Al": 1.06}, "charges_of_unlike_sites_e": {"Pd1": -3.09, "Pd2": -2.48}, "mean_basin_volumes_Å3": {"Hf": 14.4, "Pd": 26.5, "Al": 10.9}}, "structure": {"cell": {"a": 7.153, "c": 7.02}, "sites": [["Hf", "6h", 0.0193, 0.414, 0.25], ["Pd", "2b", 0, 0, 0.25], ["Pd", "4f", "1/3", "2/3", 0.5286], ["Al", "6g", 0.7415, 0, 0]], "relaxed_in": "r²SCAN", "starting_structure": "a guess, made by putting other elements into another crystal's structure, and relaxing or resizing it with learned potentials"}, "ground_state": {"method": "r²SCAN", "program": "our DFT code", "energy_above_hull_meV_per_atom": 0, "magnetic_order": "none"}, "run_times": {"this_property": ["Our DFT code, r²SCAN single point with Bader charges (18 atoms, 7×7×7 k-mesh): 2.0 min on 4 vCPUs (Intel Xeon)."]}}